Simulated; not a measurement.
{"property": "local vibrational modes of a defect", "host": "monoclinic HfO₂", "formula": "HfO2", "defect": "Si on a site of Hf paired with a vacancy of Hf", "symbol": "Si_Hf–v_Hf", "charge": "-4", "space_group_of_the_host": "P2_1/c", "series": ["Local modes of Si on a site of Hf paired with another defect, in monoclinic HfO₂", "Local modes of Si_Hf–v_Hf in monoclinic HfO₂, by charge", "Local modes of Si_Hf–v_Hf(-4) across hosts"], "method": "Every value is calculated by DFT, and not measured, in the plane-wave PAW program VASP 6.6.1, and is in the meta-GGA r²SCAN unless it's under another method's name. The cell has 96 sites, on the lattice of r²SCAN in our DFT code, with one mean-value k-point, a cutoff of 500 eV and the PAW files Hf_sv_GW, O_GW_new and Si. Its charge has a uniform background, and its forces no correction for that. Each run began with a rough one in PBEsol, from neutral atoms, whose mismatch in charge can set off a BRMIX warning there. The form and spin that it starts from were the lowest at this charge in HSE06, in a search of many sites, shapes and spins in our DFT code, on an earlier build, in which this charge is stable for some Fermi levels. That leaves out states whose carrier spreads into the host's bands. Such a search misses a lower form in about 4% of cases. r²SCAN relaxed that start, and moved the light atom (Si#1) by ±0.02 Å along three axes. The other force constants began as the perfect supercell's in r²SCAN, with guessed springs for new bonds. Those that a local mode needs were then calculated, by further moves along it, until at least 95% of it lay along calculated moves. That analysis is by our own code. To compare methods, the screened hybrid HSE06 and the GGAs PBEsol and RPBE were each set to relax the defect in that cell, and to move it there along the highest of those modes, up to three (only the highest of a degenerate set), allowing for a small change in their shape. All keep that one lattice. Each method's own would change its values. There is no dispersion term, spin–orbit coupling, temperature or zero-point expansion of the lattice.", "lab_check": "For modes of heavier atoms, r²SCAN passed a check against 45 measured lines in semiconductors, with none in an oxide. It found no mode for one. Its harmonic values of the rest were 2.0% off on average and 9% at worst, and its changes between defects in one host were 8% off, with the right sign in 269 of the 270 that were over 3%. HSE06 was about 2% off, and PBEsol and RPBE 3 to 4% too low. Over both H and heavier atoms, 45 isotope shifts were 4.6% off. Most of the measured lines were read in abstracts, reviews and tables, and no mode in a gap of the host's bands was among them.", "known_error": "In 95 defects in oxides, nitrides and other crystals with wide gaps, a cell of about twice this size changed local modes by 0.5% on average and 2.6% at most, but for one that relaxed otherwise. A 2×2×2 k-mesh changed those of about 120 defects by 0.2% on average and 3% at most. Harder PAW files at 950 eV changed 115 defects' modes by 0.5% on average and 7% at most. Moving every atom changed three defects' by at most 0.2%. A mode near a band's edge can count as local in one cell and not in another, and one can be missed if it's weakly localised, above all in a gap, or if it lies mostly on a displaced neighbour. Under 1,000 cm⁻¹ HSE06's values, which come from its forces, are now and then rough. ", "definitions": "A local mode here lies outside the perfect crystal's phonon bands (over 1% above their top, or in a gap and 2.5% clear of them), and has at least 30% of its kinetic energy on the light atoms and their neighbours. The defect's other atoms may have modes of their own, which are given apart, and only where they were calculated and lie over 2% above the bands. The point group is that of the atoms within about 3 Å of the defect, to 0.05 Å. Modes that it makes degenerate are given as one, at their mean, since the cell's shape and its k-points can split them, and can lower the point group too. Wavenumbers are harmonic unless they're called anharmonic, and are for each element's commonest isotope. Whether a mode shows in infrared absorption or Raman scattering isn't calculated. A light atom's force constants and own wavenumbers are with every other atom held, along its three principal axes, and aren't lines of a spectrum. Its quartiles are those of the wavenumbers among which its kinetic energy along that axis is shared once all atoms move. Inside the host's bands these are rough, since they rest mostly on the perfect crystal's force constants, and are no sharp lines. A small v is a vacancy.", "structure_in_r²SCAN": {"shape": "One Si lies between the sites, with 4 O at 1.58 to 1.71 Å and 1 Hf at 2.84 Å. A 7-fold site of Hf is empty, 1.93 Å from the Si. A 7-fold site of Hf is empty, 1.86 Å from the Si. The two empty sites are 3.31 Å apart.", "point_group": "C1", "atoms_Å": {"Si#1": "0.000 0.000 0.000", "O#2": "0.135 -1.478 -0.532", "O#3": "-0.932 0.291 1.244", "O#4": "-0.401 1.024 -1.246", "O#5": "1.574 0.620 0.259", "Hf#6": "1.296 2.258 -1.130"}, "largest_force_left_eV/Å": 0.007}, "electrons_in_r²SCAN": {"net_spin_μB": 0, "least_gap_within_one_spin_at_the_k_point_eV": 4.66, "energies_of_other_net_spins_above_it_unrelaxed_eV": {"2 μB": 4.75}}, "top_of_the_host's_phonon_bands_in_r²SCAN": "820 cm⁻¹, from the force constants of a perfect cell of 144 sites. Those lack the long-range field of the longest longitudinal optical waves, which may lie higher, or in a gap. Without that field a gap among the optical bands can also close, and a mode in it then isn't listed.", "local_modes": [{"r²SCAN_wavenumber_cm⁻¹": 1106, "degeneracy": 1, "lies": "35% above the host's phonon bands", "shares_of_its_kinetic_energy": {"O#2": 0.43, "Si#1": 0.38, "O#3": 0.16}, "moves_for_a_longest_of_1": {"Si#1": "-0.25 0.52 0.41", "O#2": "0.16 -0.93 -0.33", "O#3": "0.37 -0.15 -0.46"}, "changes_of_bonds_with_those_moves": {"Si#1–O#2": 1.64, "Si#1–O#3": -1.17, "Si#1–Hf#6": -0.14}, "isotopes_in_r²SCAN": [{"change": "³⁰Si in place of ²⁸Si at Si#1", "wavenumber_cm⁻¹": 1092, "shift_cm⁻¹": -13.8}, {"change": "¹⁸O in place of ¹⁶O at O#2", "wavenumber_cm⁻¹": 1085, "shift_cm⁻¹": -20.6}], "by_method_cm⁻¹": {"r²SCAN": 1106, "HSE06": 1113, "PBEsol": 1081, "RPBE": 1084}, "methods'_range_as_%_of_their_mean": 3.0}, {"r²SCAN_wavenumber_cm⁻¹": 1033, "degeneracy": 1, "lies": "26% above the host's phonon bands", "motion": "It mainly stretches O#3–Si#1.", "shares_of_its_kinetic_energy": {"O#3": 0.53, "O#2": 0.28, "Si#1": 0.17}, "moves_for_a_longest_of_1": {"Si#1": "0.24 0.21 -0.28", "O#2": "0.16 -0.67 -0.24", "O#3": "-0.62 0.30 0.73", "O#5": "0.05 0.03 0.00"}, "changes_of_bonds_with_those_moves": {"Si#1–O#2": 0.8, "Si#1–O#3": 1.32, "Si#1–O#4": -0.25, "Si#1–O#5": -0.2, "Si#1–Hf#6": -0.4}, "isotopes_in_r²SCAN": [{"change": "³⁰Si in place of ²⁸Si at Si#1", "wavenumber_cm⁻¹": 1028, "shift_cm⁻¹": -5.6}], "by_method_cm⁻¹": {"r²SCAN": 1033, "HSE06": 1041, "PBEsol": 1011, "RPBE": 1006}, "methods'_range_as_%_of_their_mean": 3.4}, {"r²SCAN_wavenumber_cm⁻¹": 862, "degeneracy": 1, "lies": "5% above the host's phonon bands, but so near them that the longest longitudinal optical waves, which the cell lacks, may reach it", "motion": "It mainly stretches O#4–Si#1.", "shares_of_its_kinetic_energy": {"O#4": 0.61, "Si#1": 0.21, "O#5": 0.05}, "moves_for_a_longest_of_1": {"Si#1": "0.02 -0.31 0.31", "O#2": "0.07 -0.13 -0.05", "O#3": "-0.09 0.09 0.08", "O#4": "-0.26 0.58 -0.77", "O#5": "0.25 0.12 0.03"}, "changes_of_bonds_with_those_moves": {"Si#1–O#4": 1.43, "Si#1–O#5": 0.33, "Si#1–Hf#6": 0.36}, "isotopes_in_r²SCAN": [{"change": "³⁰Si in place of ²⁸Si at Si#1", "wavenumber_cm⁻¹": 856, "shift_cm⁻¹": -6.0}, {"change": "¹⁸O in place of ¹⁶O at O#4", "wavenumber_cm⁻¹": 834, "shift_cm⁻¹": -28.2}], "by_method_cm⁻¹": {"r²SCAN": 862, "HSE06": 871, "PBEsol": 841, "RPBE": 839}, "methods'_range_as_%_of_their_mean": 3.8}], "light_atoms_in_r²SCAN": [{"atom": "Si#1", "neighbours_Å": {"O#2": 1.577, "O#3": 1.581, "O#4": 1.662, "O#5": 1.712, "Hf#6": 2.838}, "principal_axes": [{"axis": "0.40 -0.69 -0.60", "force_constant_eV/Å²": 62.4, "own_wavenumber_cm⁻¹": 779, "quartiles_cm⁻¹": [450, 570, 1110]}, {"axis": "-0.40 -0.72 0.56", "force_constant_eV/Å²": 45.7, "own_wavenumber_cm⁻¹": 667, "quartiles_cm⁻¹": [410, 560, 860]}, {"axis": "0.82 -0.02 0.57", "force_constant_eV/Å²": 26.3, "own_wavenumber_cm⁻¹": 505, "quartiles_cm⁻¹": [290, 380, 670]}]}], "bonds_by_method_Å": {"mean from Si#1 to O#2 and O#3": {"r²SCAN": 1.579, "HSE06": 1.577, "PBEsol": 1.588, "RPBE": 1.589}}, "host_crystal": {"primitive_cell_Å": ["5.1136 0.0000 -0.0068", "0.0000 5.1816 0.0000", "-0.8647 0.0000 5.2237"], "supercell_matrices": {"96 sites": [[0, 0, -2], [2, 0, 1], [-1, -2, 0]]}}, "run_times": ["r²SCAN relaxation, force constants and local modes, in VASP, in the small cell (95 atoms): 7,003 s on 16 vCPUs (AMD EPYC).", "HSE06 relaxation and displacements, in VASP, in the small cell (95 atoms): 10,566 s on 32 vCPUs (AMD EPYC).", "PBEsol relaxation and displacements, in VASP, in the small cell (95 atoms): 1,044 s on 16 vCPUs (AMD EPYC).", "RPBE relaxation and displacements, in VASP, in the small cell (95 atoms): 1,943 s on 16 vCPUs (AMD EPYC).", "r²SCAN single point at another spin, in VASP, in the small cell (95 atoms): 175 s on 32 vCPUs (Intel Xeon)."]}